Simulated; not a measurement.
{"title": "Ordered monolayers of R–SiMe₂(NMe₂) (R = benzyl) on α-cristobalite SiO₂(101) with 4.9 single silanols per nm²", "method": "Plane-wave PAW DFT in VASP 6.6.1, at 0 K with no vibrations. rev-vdW-DF2 relaxed the structures, and r²SCAN+rVV10, optB88-vdW and BEEF-vdW are single points on those. The three vdW-DFs use VASP's recommended PAW datasets at 500 eV, and r²SCAN+rVV10 harder ones at 600 eV. The single points have real-space projectors, a dipole correction and on a metal a finer mesh of k-points than the relaxations. Smearing is Gaussian, of 0.15 eV on a metal and otherwise 0.03, and energies are extrapolated to none. At each density, rigid molecules with extended chains were packed from random starts, the learned potential PET-MAD-S with D3 relaxed and varied the best of those, and DFT relaxed the lowest few. The free molecule is the lowest of up to four conformers, with its chain extended.", "known_errors": "This kind of calculation missed our marks against measured monolayers, each of which was compared at its measured density, or else at the one with the lowest energy per molecule. For 33 layers the change of work function was off by 0.5 to 0.6 eV (69 to 87%, by the functional), mostly too negative, which is about as poor as guessing one value. Only 8 of those were measured from a clean face, and there rev-vdW-DF2 was off by 0.4 eV (56%). The tilts of 22 were off by 23° (109%), mostly too large. The thicknesses of 13 were off by 18%, and the densities of 18 by 19%, both mostly too small. The energies are unchecked. A second, harder search of 55 random layers found a packing over 0.1 eV lower for 3 of them, by up to 0.3 eV (16%). It moved their changes of work function, which depend strongly on the packing, by about 0.14 eV (12%) on average, and by up to 1.6 eV. Finer k-points moved 16 layers' energies by at most 0.02 eV (0.3% on average). The layer is a perfect crystal with at most three molecules in its cell, on a flat face. So small a cell can space the heads unevenly, which overstates a layer's crowding. A real layer has disordered chains, domains and pinholes, and may rebuild the face, as thiolates do on Cu, Ag and Au by binding adatoms. The search started from the stated form of the head, with acidic protons free to move, so another form may be lower. No barrier to forming the layer, or to its falling apart, was calculated. The energies leave out the entropy that a gas loses on binding, and any solvent, so they don't by themselves say which density forms. ", "face": {"name": "α-cristobalite SiO₂(101) with 4.9 single silanols per nm²", "made": "The slab was cut from the bulk crystal, with two sheets of tetrahedra. Its lowest layers are held at the bulk's places, and their cut bonds are capped with H. Its top was annealed with the learned potential PET-MAD-S 1.6, and r²SCAN+rVV10 then chose among several forms. It keeps the lattice constants of r²SCAN+rVV10, and was relaxed again in each layer's own cell."}, "molecule": {"formula": "C₁₁H₁₉NSi", "smiles": "CN(C)[Si](C)(C)Cc1ccccc1", "R": "benzyl"}, "equation": "O–H* + R–SiMe₂(NMe₂) → O–SiMe₂R* + HNMe₂", "notation": "* marks what is on the face, and a negative energy is downhill from the clean face and the gas. A tilt is from the face's normal, and the thickness runs from the clean face's highest atom to each molecule's highest, both other than H, and is averaged over the cell's molecules. The change of work function is that of the vacuum level over the face, against that under the slab. It leaves out band bending.", "layers": [{"molecules_per_nm²": 2.45, "area_per_molecule_Å²": 40.8, "molecules_in_the_cell": 2, "k_points": "2×2", "energy_of_the_equation_per_molecule_eV": {"rev-vdW-DF2": -1.09, "r²SCAN+rVV10": -1.17, "optB88-vdW": -1.36, "BEEF-vdW": -1.14}, "energy_per_area_in_rev-vdW-DF2_eV_per_nm²": -2.7, "change_of_work_function_eV": {"rev-vdW-DF2": -0.65, "r²SCAN+rVV10": -0.63, "optB88-vdW": -0.65, "BEEF-vdW": -0.64}, "tilt_of_each_tail_degrees": [32, 33], "thickness_Å": 5.8, "each_molecule's_bonds_to_the_face_Å": ["Si–O 1.68", "Si–O 1.69"], "packings_relaxed_with_the_potential": 80, "DFT's_other_packings_above_it_eV_per_molecule": [0.02, 0.14]}], "structure_of_one_layer": {"molecules_per_nm²": 2.45, "cell_Å": [[7.455, -6.346, 0.0], [5.402, 6.346, 0.0], [0.0, 0.0, 36.0]], "atoms_Å": ["O 9.59 -2.07 2.33 held", "Si 10.32 -0.63 2.35 held", "H 10.81 -0.36 1.00 held", "O 9.27 0.52 2.77 held", "Si 5.98 -2.88 2.84 held", "H 5.46 -2.99 1.47 held", "O 7.45 -3.53 2.90 held", "O 6.11 -1.33 3.29 held", "Si 8.96 -3.16 3.35 held", "O 11.53 -0.60 3.41 held", "Si 9.11 1.71 3.87", "O 5.01 -3.67 3.90", "O 9.00 -2.50 4.83", "O 8.92 1.10 5.36", "O 7.82 -4.30 6.35", "Si 8.48 -2.81 6.34", "O 7.37 -1.70 6.76", "Si 9.60 1.22 6.84", "O 11.08 0.56 6.86", "O 4.33 -3.58 7.31", "Si 7.18 -5.40 7.36", "O 9.72 -2.70 7.39", "Si 7.27 -0.47 7.84", "O 8.65 0.39 7.87", "O 7.09 -4.84 8.90", "H 7.92 -4.73 9.40", "O 7.12 -1.01 9.38", "H 6.26 -1.38 9.66", "O 5.86 1.10 2.33 held", "Si 6.59 2.54 2.35 held", "H 7.08 2.81 1.00 held", "O 5.54 3.69 2.77 held", "Si 2.25 0.29 2.84 held", "H 1.73 0.18 1.47 held", "O 3.73 -0.36 2.90 held", "O 2.38 1.84 3.29 held", "Si 5.23 0.02 3.35 held", "O 7.81 2.58 3.41 held", "Si 5.38 4.89 3.87", "O 1.29 -0.50 3.90", "O 5.22 0.65 4.85", "O 5.18 4.27 5.36", "O 4.04 -1.11 6.41", "Si 4.73 0.36 6.38", "O 3.66 1.47 6.89", "Si 5.85 4.39 6.84", "O 7.32 3.69 6.87", "O 0.64 -0.40 7.29", "Si 3.41 -2.24 7.40", "O 6.01 0.45 7.40", "Si 3.52 2.73 7.91", "O 4.89 3.62 7.90", "O 3.40 -1.69 8.93", "O 3.20 2.27 9.44", "Si 3.13 -2.26 10.48", "C 2.06 -0.99 11.33", "C 2.33 -3.95 10.44", "C 4.85 -2.38 11.26", "C 4.92 -3.15 12.55", "C 4.59 -2.56 13.78", "C 4.65 -3.30 14.96", "C 5.05 -4.64 14.94", "C 5.38 -5.24 13.72", "C 5.31 -4.50 12.54", "H 1.92 -1.22 12.40", "H 2.52 0.00 11.25", "H 1.06 -0.94 10.86", "H 3.01 -4.70 10.01", "H 2.09 -4.28 11.47", "H 1.40 -3.95 9.85", "H 5.48 -2.89 10.51", "H 5.24 -1.35 11.42", "H 4.30 -1.51 13.81", "H 4.41 -2.82 15.91", "H 5.10 -5.22 15.86", "H 5.68 -6.29 13.69", "H 5.59 -4.96 11.58", "Si 3.03 3.18 10.86", "C 4.21 2.49 12.14", "C 3.37 4.98 10.51", "C 1.23 2.98 11.43", "C 0.94 3.76 12.69", "C 1.02 3.14 13.95", "C 0.76 3.86 15.11", "C 0.42 5.22 15.04", "C 0.34 5.84 13.80", "C 0.60 5.12 12.63", "H 4.05 2.98 13.11", "H 4.08 1.40 12.28", "H 5.26 2.66 11.83", "H 2.66 5.39 9.78", "H 3.27 5.55 11.44", "H 4.39 5.14 10.12", "H 0.60 3.36 10.60", "H 1.01 1.91 11.58", "H 1.26 2.08 14.01", "H 0.81 3.36 16.08", "H 0.21 5.78 15.96", "H 0.09 6.90 13.73", "H 0.53 5.62 11.66"]}, "run_times": ["rev-vdW-DF2 relaxation of a molecule in VASP, with the learned potential PET-MAD-S choosing the steps, 4 runs (32 atoms): 348 to 953 s each on 32 vCPUs (AMD EPYC).", "single points of a molecule in VASP, in rev-vdW-DF2, optB88-vdW, BEEF-vdW (32 atoms): 413 s on 32 vCPUs (Intel Xeon).", "single points of a molecule in VASP, in r²SCAN+rVV10 (32 atoms): 520 s on 32 vCPUs (AMD EPYC).", "rev-vdW-DF2 relaxation of a molecule in VASP, with the learned potential PET-MAD-S choosing the steps (10 atoms): 458 s on 8 vCPUs (AMD EPYC).", "single points of a molecule in VASP, in rev-vdW-DF2, optB88-vdW, BEEF-vdW (10 atoms): 708 s on 8 vCPUs (AMD EPYC).", "single points of a molecule in VASP, in r²SCAN+rVV10 (10 atoms): 599 s on 8 vCPUs (AMD EPYC).", "search over packings with the learned potential PET-MAD-S and D3 (100 atoms): 738 s on 32 vCPUs (AMD EPYC).", "rev-vdW-DF2 relaxation in VASP, with the learned potential PET-MAD-S choosing the steps, 6 runs (56 to 100 atoms): 492 to 815 s each on 32 vCPUs (AMD EPYC, Intel Xeon).", "single points in VASP, in rev-vdW-DF2, optB88-vdW, BEEF-vdW, 2 runs (56 to 100 atoms): 798 to 1,016 s each on 32 vCPUs (AMD EPYC).", "single points in VASP, in r²SCAN+rVV10, 2 runs (56 to 100 atoms): 746 to 792 s each on 32 vCPUs (AMD EPYC, Intel Xeon).", "single points in VASP, in rev-vdW-DF2, with spin (100 atoms): 533 s on 32 vCPUs (AMD EPYC)."]}